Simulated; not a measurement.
{"formula": "BiO2", "space_group": "Pnna", "property": "infrared spectrum", "method": {"name": "r²SCAN, from the harmonic vibrations at Γ and the Born charges", "program": "dft", "known_error": "In our tests of r²SCAN on 200 measured infrared and Raman lines of 41 crystals, half of the frequencies were within 1.6% and nine in ten within 7%, soft ones worst, but no intensity was compared with a measurement."}, "notes": ["By symmetry, the optical modes are 8Ag + 9B1g + 10B2g + 9B3g, seen in Raman spectra alone; 8B1u + 9B2u + 8B3u, seen in infrared spectra alone; and 8Au, seen in neither.", "Only a few kinds of bond are examined in naming a mode's motion, so it may also stretch others.", "The lines are at their harmonic, transverse frequencies, and a negative one is imaginary. Stability away from Γ wasn't calculated. Intensities are areas, averaged over directions and for a mole of the formula as it's written. A relative one has the largest as 100, and is null where symmetry forbids the line. Brackets give the direction of the field that is absorbed. Only the main shares of the kinetic energy are given.", "The values leave out spin–orbit coupling.", "The remaining notes are on the crystal's structure and ground state.", "The gap in r²SCAN is typically 20 to 30% too narrow, by our tests."], "caution": "Some of these results are doubtful; see the notes after them.", "structure": {"cell": {"a": 5.805, "b": 12.079, "c": 5.096}, "sites": [["Bi", "4c", 0.25, 0, 0.2237], ["Bi", "4d", 0.6313, 0.25, 0.25], ["O", "8e", 0.0761, 0.0951, 0.9255], ["O", "8e", 0.1283, 0.6792, 0.0047]], "relaxed_in": "r²SCAN", "starting_structure": "a guess, made by putting other elements into another crystal's structure, and relaxing or resizing it with learned potentials"}, "values": {"infrared_active_lines": 25, "strongest_line_cm-1": 548, "its_intensity_km_per_mol": 498, "total_intensity_km_per_mol": 2986, "highest_polar_longitudinal_frequency_cm-1": 651, "lines": [{"frequency_cm-1": -19, "symmetry": "B2u (∥ b)", "relative_intensity": 0, "raman_active": false, "kinetic_energy": "O 53%, Bi 47%"}, {"frequency_cm-1": 43, "symmetry": "B2g", "relative_intensity": null, "raman_active": true, "kinetic_energy": "Bi 89%"}, {"frequency_cm-1": 55, "symmetry": "B3g", "relative_intensity": null, "raman_active": true, "kinetic_energy": "Bi 99%"}, {"frequency_cm-1": 56, "symmetry": "Ag", "relative_intensity": null, "raman_active": true, "kinetic_energy": "Bi 86%"}, {"frequency_cm-1": 60, "symmetry": "B1g", "relative_intensity": null, "raman_active": true, "kinetic_energy": "O 91%"}, {"frequency_cm-1": 68, "symmetry": "B3u (∥ a)", "relative_intensity": 0, "raman_active": false, "kinetic_energy": "Bi 92%"}, {"frequency_cm-1": 72, "symmetry": "B2u (∥ b)", "relative_intensity": 0, "raman_active": false, "kinetic_energy": "Bi 54%, O 46%"}, {"frequency_cm-1": 73, "symmetry": "B2g", "relative_intensity": null, "raman_active": true, "kinetic_energy": "Bi 92%"}, {"frequency_cm-1": 76, "symmetry": "Au", "relative_intensity": null, "raman_active": false, "kinetic_energy": "Bi 92%"}, {"frequency_cm-1": 97, "symmetry": "B1u (∥ c)", "relative_intensity": 0, "raman_active": false, "kinetic_energy": "Bi 95%"}, {"frequency_cm-1": 97, "symmetry": "B2g", "relative_intensity": null, "raman_active": true, "kinetic_energy": "Bi 95%"}, {"frequency_cm-1": 102, "symmetry": "B1g", "relative_intensity": null, "raman_active": true, "kinetic_energy": "Bi 93%"}, {"frequency_cm-1": 122, "symmetry": "B3u (∥ a)", "relative_intensity": 9, "raman_active": false, "kinetic_energy": "O 56%, Bi 44%"}, {"frequency_cm-1": 128, "symmetry": "B3g", "relative_intensity": null, "raman_active": true, "kinetic_energy": "Bi 97%"}, {"frequency_cm-1": 136, "symmetry": "B2u (∥ b)", "relative_intensity": 24, "raman_active": false, "kinetic_energy": "Bi 51%, O 49%"}, {"frequency_cm-1": 137, "symmetry": "Ag", "relative_intensity": null, "raman_active": true, "kinetic_energy": "Bi 97%"}, {"frequency_cm-1": 147, "symmetry": "B1u (∥ c)", "relative_intensity": 0, "raman_active": false, "kinetic_energy": "Bi 90%"}, {"frequency_cm-1": 148, "symmetry": "B1g", "relative_intensity": null, "raman_active": true, "kinetic_energy": "Bi 74%, O 26%"}, {"frequency_cm-1": 149, "symmetry": "B3u (∥ a)", "relative_intensity": 7, "raman_active": false, "kinetic_energy": "Bi 56%, O 44%"}, {"frequency_cm-1": 152, "symmetry": "B2g", "relative_intensity": null, "raman_active": true, "kinetic_energy": "O 69%, Bi 31%"}, {"frequency_cm-1": 161, "symmetry": "B2u (∥ b)", "relative_intensity": 15, "raman_active": false, "kinetic_energy": "Bi 57%, O 43%"}, {"frequency_cm-1": 166, "symmetry": "B3g", "relative_intensity": null, "raman_active": true, "kinetic_energy": "O 53%, Bi 47%"}, {"frequency_cm-1": 182, "symmetry": "Au", "relative_intensity": null, "raman_active": false, "kinetic_energy": "Bi 88%"}, {"frequency_cm-1": 184, "symmetry": "B2g", "relative_intensity": null, "raman_active": true, "kinetic_energy": "Bi 76%, O 24%"}, {"frequency_cm-1": 184, "symmetry": "Ag", "relative_intensity": null, "raman_active": true, "kinetic_energy": "O 96%"}, {"frequency_cm-1": 188, "symmetry": "B1g", "relative_intensity": null, "raman_active": true, "kinetic_energy": "Bi 67%, O 33%"}, {"frequency_cm-1": 191, "symmetry": "B1u (∥ c)", "relative_intensity": 46, "raman_active": false, "kinetic_energy": "O 91%"}, {"frequency_cm-1": 194, "symmetry": "B3u (∥ a)", "relative_intensity": 12, "raman_active": false, "kinetic_energy": "O 92%"}, {"frequency_cm-1": 194, "symmetry": "Ag", "relative_intensity": null, "raman_active": true, "kinetic_energy": "O 93%"}, {"frequency_cm-1": 204, "symmetry": "B2u (∥ b)", "relative_intensity": 1, "raman_active": false, "kinetic_energy": "Bi 65%, O 35%"}, {"frequency_cm-1": 205, "symmetry": "B3g", "relative_intensity": null, "raman_active": true, "kinetic_energy": "O 58%, Bi 42%"}, {"frequency_cm-1": 215, "symmetry": "B2g", "relative_intensity": null, "raman_active": true, "kinetic_energy": "O 92%"}, {"frequency_cm-1": 220, "symmetry": "B1g", "relative_intensity": null, "raman_active": true, "kinetic_energy": "O 62%, Bi 38%"}, {"frequency_cm-1": 246, "symmetry": "Au", "relative_intensity": null, "raman_active": false, "kinetic_energy": "O 94%"}, {"frequency_cm-1": 256, "symmetry": "B1u (∥ c)", "relative_intensity": 0, "raman_active": false, "kinetic_energy": "O 94%"}, {"frequency_cm-1": 302, "symmetry": "B3g", "relative_intensity": null, "raman_active": true, "kinetic_energy": "O 93%"}, {"frequency_cm-1": 308, "symmetry": "Au", "relative_intensity": null, "raman_active": false, "kinetic_energy": "O 93%"}, {"frequency_cm-1": 311, "symmetry": "B3u (∥ a)", "relative_intensity": 89, "raman_active": false, "kinetic_energy": "O 95%", "motion": "stretches Bi–O"}, {"frequency_cm-1": 318, "symmetry": "B2u (∥ b)", "relative_intensity": 45, "raman_active": false, "kinetic_energy": "O 84%, Bi 16%", "motion": "stretches Bi–O"}, {"frequency_cm-1": 320, "symmetry": "B1u (∥ c)", "relative_intensity": 29, "raman_active": false, "kinetic_energy": "O 97%"}, {"frequency_cm-1": 339, "symmetry": "B2g", "relative_intensity": null, "raman_active": true, "kinetic_energy": "O 99%"}, {"frequency_cm-1": 342, "symmetry": "B3g", "relative_intensity": null, "raman_active": true, "kinetic_energy": "O 94%"}, {"frequency_cm-1": 346, "symmetry": "B2u (∥ b)", "relative_intensity": 64, "raman_active": false, "kinetic_energy": "O 80%, Bi 20%"}, {"frequency_cm-1": 351, "symmetry": "Au", "relative_intensity": null, "raman_active": false, "kinetic_energy": "O 98%"}, {"frequency_cm-1": 366, "symmetry": "Ag", "relative_intensity": null, "raman_active": true, "kinetic_energy": "O 99%"}, {"frequency_cm-1": 390, "symmetry": "B3u (∥ a)", "relative_intensity": 27, "raman_active": false, "kinetic_energy": "O 98%"}, {"frequency_cm-1": 391, "symmetry": "B1g", "relative_intensity": null, "raman_active": true, "kinetic_energy": "O 99%", "motion": "stretches Bi–O"}, {"frequency_cm-1": 407, "symmetry": "Ag", "relative_intensity": null, "raman_active": true, "kinetic_energy": "O 99%", "motion": "stretches Bi–O"}, {"frequency_cm-1": 417, "symmetry": "B2g", "relative_intensity": null, "raman_active": true, "kinetic_energy": "O 99%", "motion": "stretches Bi–O"}, {"frequency_cm-1": 418, "symmetry": "B1g", "relative_intensity": null, "raman_active": true, "kinetic_energy": "O 90%"}, {"frequency_cm-1": 428, "symmetry": "B3g", "relative_intensity": null, "raman_active": true, "kinetic_energy": "O 99%", "motion": "stretches Bi–O"}, {"frequency_cm-1": 436, "symmetry": "Au", "relative_intensity": null, "raman_active": false, "kinetic_energy": "O 98%", "motion": "stretches Bi–O"}, {"frequency_cm-1": 446, "symmetry": "B1u (∥ c)", "relative_intensity": 1, "raman_active": false, "kinetic_energy": "O 97%", "motion": "stretches Bi–O"}, {"frequency_cm-1": 466, "symmetry": "B2u (∥ b)", "relative_intensity": 18, "raman_active": false, "kinetic_energy": "O 99%", "motion": "stretches Bi–O"}, {"frequency_cm-1": 498, "symmetry": "B1g", "relative_intensity": null, "raman_active": true, "kinetic_energy": "O 97%", "motion": "stretches Bi–O"}, {"frequency_cm-1": 532, "symmetry": "Au", "relative_intensity": null, "raman_active": false, "kinetic_energy": "O 98%", "motion": "stretches Bi–O"}, {"frequency_cm-1": 547, "symmetry": "B3u (∥ a)", "relative_intensity": 56, "raman_active": false, "kinetic_energy": "O 96%", "motion": "stretches Bi–O"}, {"frequency_cm-1": 548, "symmetry": "B1u (∥ c)", "relative_intensity": 100, "raman_active": false, "kinetic_energy": "O 96%", "motion": "stretches Bi–O"}, {"frequency_cm-1": 549, "symmetry": "B3g", "relative_intensity": null, "raman_active": true, "kinetic_energy": "O 100%", "motion": "stretches Bi–O"}, {"frequency_cm-1": 553, "symmetry": "Ag", "relative_intensity": null, "raman_active": true, "kinetic_energy": "O 97%", "motion": "stretches Bi–O"}, {"frequency_cm-1": 560, "symmetry": "B2g", "relative_intensity": null, "raman_active": true, "kinetic_energy": "O 96%", "motion": "stretches Bi–O"}, {"frequency_cm-1": 565, "symmetry": "B2u (∥ b)", "relative_intensity": 52, "raman_active": false, "kinetic_energy": "O 97%", "motion": "stretches Bi–O"}, {"frequency_cm-1": 617, "symmetry": "B1u (∥ c)", "relative_intensity": 0, "raman_active": false, "kinetic_energy": "O 97%", "motion": "stretches Bi–O"}, {"frequency_cm-1": 628, "symmetry": "B3u (∥ a)", "relative_intensity": 0, "raman_active": false, "kinetic_energy": "O 97%", "motion": "stretches Bi–O"}, {"frequency_cm-1": 630, "symmetry": "B2g", "relative_intensity": null, "raman_active": true, "kinetic_energy": "O 97%", "motion": "stretches Bi–O"}, {"frequency_cm-1": 658, "symmetry": "Ag", "relative_intensity": null, "raman_active": true, "kinetic_energy": "O 99%", "motion": "stretches Bi–O"}, {"frequency_cm-1": 660, "symmetry": "Au", "relative_intensity": null, "raman_active": false, "kinetic_energy": "O 100%", "motion": "stretches Bi–O"}, {"frequency_cm-1": 666, "symmetry": "B3g", "relative_intensity": null, "raman_active": true, "kinetic_energy": "O 100%", "motion": "stretches Bi–O"}, {"frequency_cm-1": 666, "symmetry": "B1g", "relative_intensity": null, "raman_active": true, "kinetic_energy": "O 96%", "motion": "stretches Bi–O"}]}, "ground_state": {"method": "r²SCAN", "program": "dft", "energy_above_hull_meV_per_atom": 1, "magnetic_order": "none"}, "notes_on_the_results": {"notes": ["The second strongest line, at 311 cm⁻¹, is 89% as strong as the strongest, so a small error could make them change places.", "The Born charges, as means over directions and each element's atoms, are 4.98 for Bi and −2.49 for O. A line's dipole needn't follow from the mean Born charges, since their principal values run from 3.87 to 5.64 for Bi and from −3.86 to −1.13 for O.", "The lowest vibration at Γ, at 19i cm⁻¹, is too near zero to tell whether the crystal would distort."]}, "run_times": {"this_property": ["r²SCAN DFPT Γ-point phonons, permittivity and Born charges with their ground state (24 atoms, 48 k-points, further k-points of its own for the field's response): 78 s on 16 vCPUs (AMD EPYC).", "r²SCAN DFPT Γ-point phonons with their ground state (24 atoms, 168 k-points): 2.4 min on 16 vCPUs (AMD EPYC).", "Together these used 59 vCPU-minutes."]}}